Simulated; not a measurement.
{"formula": "K3LuAs2", "space_group": "Ibam", "property": "effective masses", "method": {"name": "r²SCAN+rVV10 without spin–orbit coupling or phonons, as the bare bands' conductivity masses, averaged over each edge's carriers at 300 K", "program": "The DFT code and BoltzTraP2 26.3.1", "known_error": "In our tests against HSE06 with spin–orbit coupling, r²SCAN's mean masses were 8% off for the electrons of 12 semiconductors and 13% off for the holes of nine, which were mostly too light."}, "notes": ["A carrier's mass is the harmonic mean over directions.", "The distance to the next band is the least at one k-point, among the states within 0.1 eV of the edge.", "The remaining notes are on the crystal's structure and ground state.", "The gap in r²SCAN+rVV10 is typically 20 to 30% too narrow, by our tests."], "structure": {"cell": {"a": 7.851, "b": 15.133, "c": 7.012}, "sites": [["K", "4a", 0, 0, 0.25], ["K", "8j", 0.2106, 0.3102, 0], ["Lu", "4b", 0.5, 0, 0.25], ["As", "8j", 0.1936, 0.5989, 0]], "relaxed_in": "r²SCAN+rVV10", "starting_structure": "a guess, made by putting other elements into another crystal's structure, and relaxing or resizing it with learned potentials"}, "values": {"electron_mass_mₑ": 0.35, "electron_masses_by_direction_mₑ": {"along c": 0.29, "along a": 0.36, "along b": 0.41}, "electron_density_of_states_mass_mₑ": 0.34, "effective_density_of_conduction_states_at_300_K_per_cm3": 4.9e+18, "conduction_bottom_at": "Γ", "distance_to_the_next_conduction_band_eV": 0.82, "hole_mass_mₑ": 1.3, "hole_masses_by_direction_mₑ": {"along c": 0.52, "along a": 2.3, "along b": 25}, "hole_density_of_states_mass_mₑ": 2.2, "effective_density_of_valence_states_at_300_K_per_cm3": 8e+19, "valence_top_at": "Γ", "distance_to_the_next_valence_band_eV": 0.36}, "ground_state": {"method": "r²SCAN+rVV10", "program": "dft", "energy_above_hull_meV_per_atom": 13, "magnetic_order": "none"}, "run_times": {"this_property": ["r²SCAN+rVV10 single point with band energies, 6 runs (12 atoms, 32 k-points): from 8 s (bands at 30 k-points) to 29 s (bands at 320 k-points) on 16 vCPUs (AMD EPYC), summing to 99 s.", "BoltzTraP2, band interpolation and Boltzmann transport (12 atoms, 3 bands, 431 irreducible k-points): 7 s on 4 vCPUs (Intel Xeon).", "Together these used 27 vCPU-minutes."]}}